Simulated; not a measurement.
{"property": "how strain changes a point defect's energies", "host": "α-Al2O3", "formula": "Al2O3", "defect": "Si on a site of Al paired with an interstitial O", "symbol": "Si_Al–O_i", "method": "Plane-wave PAW DFT, in a supercell of 190 sites with one k-point away from Γ, Gaussian smearing of 0.01 eV and no symmetry, at 0 K and without vibrations, dispersion or spin–orbit coupling. Each charge starts from its own lowest site, structure and spin, which a search of many sites, rebonded shapes and random moves had found in r²SCAN and HSE06, without strain and with an older build. HSE06 relaxed the atoms to 0.005 eV/Å without strain, and to 0.01 at each strain of the series. DD-r²SCAN and r²SCAN each moved the atoms again, without strain. Each method has its own lattice and elastic constants, and its cutoff's middle is 510 eV in HSE06, 570 eV in DD-r²SCAN and 570 eV in r²SCAN. DD-r²SCAN is a dielectric-dependent global hybrid on r²SCAN, whose 32.2% of exact exchange is the inverse of r²SCAN's optical permittivity. G₀W₀ gives only the slope of the host's gap, on r²SCAN's orbitals and lattice and among 4×4×4 k-points. Each relaxed cell was searched for lower electronic states. A strained one starts from the unstrained structure and magnetic order, so another form may come lower under strain. Dipoles come from the stress less the perfect supercell's, averaged over the defect's own symmetry. Charged formation energies have Kumagai and Oba's correction, with r²SCAN's static permittivity and its slope in the strain. Their dipoles take the band edge's own slope, in place of the program's estimated offset.", "known_error": "Against measurements, and as a share of their mean size, HSE06 missed the volumes of 12 dopants in Si, Ge, GaAs and diamond by 20% on average, the pressure shifts of 16 levels in Si, Ge, GaAs and InP by 19%, and the traceless dipoles of 6 defects in Si and diamond by 26%, with every clear sign right. Most of those levels' shifts are largely the band's own. No other host was checked, and so no oxide or nitride.", "definitions": "Strain and stress are positive in tension. The conventional cell's a lies along x and its b in the plane of x and y, and tensors are listed as xx, yy, zz, yz, xz and xy. The elastic dipole is minus the formation energy's slope in the strain, with the atoms' chemical potentials fixed. The relaxation volume is that energy's slope in the pressure, where 1 Å³ is 6.24 meV/GPa. It's the crystal's change of volume at a fixed number of sites. An atom's listed neighbours are only its nearest, and may leave out bonds that are over about a tenth longer. A charged defect's values depend on where its electrons go, and have the Fermi level tied to the valence band's top unless they name the conduction band. Where a strain splits either edge, dipoles and slopes take its mean, while the series takes the highest valence state and the lowest conduction one. Under biaxial strain the crystal is a film on the named plane with a free face, and under uniaxial stress a bar along the named direction with free sides, both by linear elasticity. Slopes are for the printed orientation under each equivalent plane or direction. The series takes at each sign the one that lowers the energy most, as if the defect could turn. Each charge is oriented and turned by itself, so the difference of two charges' printed slopes needn't be a level's. The values hold only for the printed form and its copies under the host's symmetry. Any form on an unlike site or along an unlike bond wasn't strained, though it can lie close in energy and have slopes of the other sign.", "notes": ["By the search it can also take the charge +2, at which it wasn't strained."], "host_crystal": {"space_group": "R-3c", "a_b_c_Å": {"HSE06": [4.753, 4.753, 12.98], "DD-r²SCAN": [4.719, 4.719, 12.89], "r²SCAN": [4.759, 4.759, 12.996]}, "volume_per_atom_Å3": {"HSE06": 8.46, "DD-r²SCAN": 8.29, "r²SCAN": 8.5}, "bulk_modulus_GPa": {"HSE06": 258, "DD-r²SCAN": 277, "r²SCAN": 255}, "elastic_constants_in_HSE06_GPa": {"C11": 500, "C12": 166, "C13": 121, "C14": 21, "C24": -21, "C33": 503, "C44": 150, "C56": 21, "C66": 167}, "band_gap_eV": {"HSE06": 8.17, "DD-r²SCAN": 10.51, "r²SCAN": 7.15}, "gap_under_pressure_meV_per_GPa": {"HSE06": 51.3, "DD-r²SCAN": 50.2, "r²SCAN": 49.6, "G₀W₀": 56.8}, "dipole_to_add_per_unit_charge_for_the_conduction_band_in_HSE06_eV": [17.6, 17.6, 5.3, 0.0, 0.0, 0.0]}, "states": [{"charge": 1, "net_spin_μB": 0, "structure_in_HSE06": {"point_group_within_0.1_Å": "1", "in_words": "One Si has 6 O at 1.65 to 1.88 Å, and lies 0.33 Å from a site of Al, which in the perfect crystal has 6 neighbours at a mean 1.91 Å. One O lies between the sites, with 1 O at 1.38 Å and 1 Si at 1.65 Å. The host's other largest moves are O by 0.45 Å.", "nearest_atoms_Å": ["Si -0.19 0.50 -0.62", "O 0.19 -0.50 0.62", "O 1.16 -1.46 0.41", "O -0.77 1.60 -1.80", "O -1.76 0.36 0.21", "O 0.63 1.81 0.28", "O 1.33 0.29 -1.68", "O -0.77 -0.89 -1.75"]}, "Bader_charges_and_volumes_in_HSE06": "Si +3.31 e and 2.5 Å³; O -0.85 e and 8.5 Å³; the perfect host's Al +2.59 e and 3.1 Å³; the perfect host's O -1.72 e and 12.0 Å³", "elastic_dipole_eV": {"HSE06": [10.0, 12.9, 13.8, -6.4, 1.6, -5.9], "DD-r²SCAN": [10.3, 13.6, 14.0, -6.7, 1.7, -6.5], "r²SCAN": [10.5, 12.9, 14.4, -6.1, 1.5, -5.7]}, "relaxation_volume_Å3": {"HSE06": 7.6, "DD-r²SCAN": 7.3, "r²SCAN": 7.9}, "relaxation_volume_with_the_Fermi_level_at_the_conduction_band_Å3": {"HSE06": 15.8, "DD-r²SCAN": 15.4, "r²SCAN": 15.9}, "slopes_of_the_formation_energy": {"meV_per_%_of_biaxial_strain": {"(0 0 1)": {"HSE06": -162, "DD-r²SCAN": -172, "r²SCAN": -166}}, "meV_per_%_of_strain_under_uniaxial_stress": {"[1 0 0]": {"HSE06": -49, "DD-r²SCAN": -51, "r²SCAN": -55}, "[0 1 0]": {"HSE06": -129, "DD-r²SCAN": -140, "r²SCAN": -126}, "[1 1 0]": {"HSE06": 8, "DD-r²SCAN": 10, "r²SCAN": 5}}}}, {"charge": -1, "net_spin_μB": 0, "structure_in_HSE06": {"point_group_within_0.1_Å": "1", "in_words": "One Si has 4 O at 1.69 to 1.78 Å and 2 O at 1.93 to 1.99 Å, and lies on a site of Al, which in the perfect crystal has 6 neighbours at a mean 1.91 Å. One O lies between the sites, with 4 Al at 1.85 to 1.93 Å and 2 O at 2.16 to 2.18 Å. One O lies between the sites, with 4 Al at 1.86 to 1.97 Å and 2 O at 2.16 to 2.19 Å. A site of O, which in the perfect crystal has 4 neighbours at a mean 1.91 Å, is empty, with 2 Al at 1.67 to 1.68 Å and 2 Al at 2.02 Å from its middle. The host's other largest moves are Al by 0.38 Å, Al by 0.38 Å, O by 0.37 Å and O by 0.33 Å.", "nearest_atoms_Å": ["O -0.49 0.15 -0.06", "O -0.52 1.23 1.81", "Si 1.24 -2.09 -2.64", "Al -1.08 1.97 0.20", "Al -1.08 -0.56 1.58", "O 0.72 -0.96 -1.49", "O -0.27 -2.01 -3.46", "O 1.96 -3.45 -3.41", "O 2.13 -0.77 -3.45", "Al 1.23 0.65 -0.50", "Al 1.22 0.78 2.31", "Al -1.07 -0.50 -1.77", "O 0.54 -3.32 -1.33", "Al -1.05 1.94 3.57", "O 2.73 -2.11 -1.32", "O 0.72 2.32 3.24", "O -2.12 0.50 3.27"]}, "Bader_charges_and_volumes_in_HSE06": "Si +3.31 e and 2.6 Å³; O -1.71 e and 10.3 Å³; O -1.71 e and 10.3 Å³", "elastic_dipole_eV": {"HSE06": [16.2, 19.3, 1.0, 4.4, -1.0, -0.8], "DD-r²SCAN": [17.1, 20.3, 1.1, 4.6, -1.1, -0.8], "r²SCAN": [16.7, 19.7, 1.4, 4.4, -0.9, -0.8]}, "relaxation_volume_Å3": {"HSE06": 7.3, "DD-r²SCAN": 7.2, "r²SCAN": 7.7}, "relaxation_volume_with_the_Fermi_level_at_the_conduction_band_Å3": {"HSE06": -0.9, "DD-r²SCAN": -0.8, "r²SCAN": -0.3}, "slopes_of_the_formation_energy": {"meV_per_%_of_biaxial_strain": {"(0 0 1)": {"HSE06": -351, "DD-r²SCAN": -370, "r²SCAN": -358}}, "meV_per_%_of_strain_under_uniaxial_stress": {"[1 0 0]": {"HSE06": -95, "DD-r²SCAN": -101, "r²SCAN": -98}, "[0 1 0]": {"HSE06": -144, "DD-r²SCAN": -153, "r²SCAN": -148}, "[1 1 0]": {"HSE06": -130, "DD-r²SCAN": -137, "r²SCAN": -133}}}}, {"charge": -3, "net_spin_μB": 0, "structure_in_HSE06": {"point_group_within_0.1_Å": "1", "in_words": "One Si lies between the sites, with 4 O at 1.72 to 1.89 Å and 1 Al at 2.40 Å. One O lies between the sites, with 4 Al at 1.76 to 2.03 Å. One O lies between the sites, with 1 Si at 1.78 Å and 3 Al at 1.81 to 1.90 Å. A site of Al, which in the perfect crystal has 6 neighbours at a mean 1.91 Å, is empty, with 3 O at 1.82 to 1.90 Å and 3 O at 2.14 to 2.23 Å from its middle. A site of O, which in the perfect crystal has 4 neighbours at a mean 1.91 Å, is empty, with 3 Al at 1.78 to 1.91 Å and 1 Al at 2.11 Å from its middle. The host's other largest moves are O by 0.64 Å, O by 0.39 Å, O by 0.39 Å and Al by 0.33 Å.", "nearest_atoms_Å": ["O 1.13 1.78 0.74", "O 0.00 0.15 -0.09", "Si -0.84 -1.37 0.26", "O -2.09 -0.39 -0.39", "O 0.79 -1.95 -0.02", "Al 1.54 2.56 -0.79", "Al 1.56 -0.07 0.90", "Al -0.96 0.88 -1.45", "O -1.77 -2.99 -0.01", "Al -0.72 1.22 1.31", "Al 1.50 2.37 2.65", "O -0.11 -3.01 -2.35", "O -0.17 -0.35 -2.45", "O -2.45 -1.74 -2.44", "O 2.54 0.91 2.35", "Al -0.87 -1.54 2.65", "O 0.25 -0.01 2.33"]}, "Bader_charges_and_volumes_in_HSE06": "Si +1.82 e and 7.5 Å³; O -1.70 e and 10.6 Å³; O -1.75 e and 10.3 Å³", "elastic_dipole_eV": {"HSE06": [50.2, 47.4, 7.4, 7.0, 6.8, 1.4], "DD-r²SCAN": [52.4, 49.6, 7.8, 7.4, 7.3, 1.5], "r²SCAN": [50.3, 47.4, 6.9, 6.9, 6.9, 1.4]}, "relaxation_volume_Å3": {"HSE06": 21.2, "DD-r²SCAN": 20.6, "r²SCAN": 21.3}, "relaxation_volume_with_the_Fermi_level_at_the_conduction_band_Å3": {"HSE06": -3.5, "DD-r²SCAN": -3.5, "r²SCAN": -2.6}, "slopes_of_the_formation_energy": {"meV_per_%_of_biaxial_strain": {"(0 0 1)": {"HSE06": -940, "DD-r²SCAN": -982, "r²SCAN": -945}}, "meV_per_%_of_strain_under_uniaxial_stress": {"[1 0 0]": {"HSE06": -334, "DD-r²SCAN": -351, "r²SCAN": -339}, "[0 1 0]": {"HSE06": -322, "DD-r²SCAN": -338, "r²SCAN": -326}, "[1 1 0]": {"HSE06": -332, "DD-r²SCAN": -350, "r²SCAN": -335}}}}], "levels": [{"transition": "(+1/-1)", "above_the_valence_band_eV": {"HSE06": 3.9, "DD-r²SCAN": 4.98, "r²SCAN": 3.03}, "growth_of_its_distance_from_the_valence_band_meV_per_GPa": {"HSE06": -1, "DD-r²SCAN": 0, "r²SCAN": -1}, "growth_of_its_distance_from_the_conduction_band_meV_per_GPa": {"HSE06": 52, "DD-r²SCAN": 51, "r²SCAN": 50}}, {"transition": "(-1/-3)", "above_the_valence_band_eV": {"HSE06": 7.38, "DD-r²SCAN": 8.71, "r²SCAN": 6.58}, "growth_of_its_distance_from_the_valence_band_meV_per_GPa": {"HSE06": 43, "DD-r²SCAN": 42, "r²SCAN": 43}, "growth_of_its_distance_from_the_conduction_band_meV_per_GPa": {"HSE06": 8, "DD-r²SCAN": 8, "r²SCAN": 7}}], "agreement_of_the_methods": "Each of the defect's volumes and slopes has 3 methods. Of the 21 that aren't close to zero, they agree on every sign, and their range is a median 6% of the largest size. They agree on the order of the charges' volumes.", "series_in_HSE06": {"hydrostatic_pressure": {"volume_change_%": [-1.5, 0.0, 1.5], "pressure_GPa": [3.99, 0.0, -3.74], "band_gap_eV": [8.369, 8.17, 7.973], "charge_+1": {"change_in_formation_energy_meV": [188, 0, -182], "the_same_at_the_conduction_band_meV": [387, 0, -379], "mean_distance_from_Si_to_its_4_nearest_O_Å": [1.726, 1.731, 1.737], "mean_distance_from_O_to_its_1_nearest_O_Å": [1.376, 1.379, 1.382]}, "charge_-1": {"change_in_formation_energy_meV": [177, 0, -180], "mean_distance_from_Si_to_its_4_nearest_O_Å": [1.725, 1.731, 1.735], "mean_distance_from_O_to_its_4_nearest_Al_Å": [1.89, 1.894, 1.898]}, "charge_-3": {"change_in_formation_energy_meV": [511, 0, -518], "mean_distance_from_Si_to_its_4_nearest_O_Å": [1.779, 1.785, 1.792], "mean_distance_from_O_to_its_2_nearest_Al_Å": [1.825, 1.831, 1.84], "mean_distance_from_O_to_its_1_nearest_Si_Å": [1.775, 1.781, 1.789]}, "(+1/-1)_above_the_valence_band_eV": [3.898, 3.905], "(-1/-3)_above_the_valence_band_eV": [7.543, 7.206]}, "biaxial_strain_on_(0 0 1)": {"strain_%": [-2.0, -1.0, 0.0, 1.0, 2.0], "stress_GPa": [-13.01, -6.29, 0.0, 5.88, 11.37], "volume_change_per_unit_strain": 1.52, "band_gap_eV": [8.594, 8.408, 8.17, 7.843, 7.519], "rise_of_the_valence_top_beyond_its_mean_slope_meV": [222, 88, 0, -2, -6], "charge_+1": {"change_in_formation_energy_meV": [569, 255, 0, -159, -312], "the_same_at_the_conduction_band_meV": [993, 493, 0, -486, -963], "mean_distance_from_Si_to_its_4_nearest_O_Å": [1.722, 1.727, 1.731, 1.736, 1.74], "mean_distance_from_O_to_its_1_nearest_O_Å": [1.374, 1.376, 1.379, 1.382, 1.384]}, "charge_-1": {"change_in_formation_energy_meV": [489, 262, 0, -350, -698], "mean_distance_from_Si_to_its_4_nearest_O_Å": [1.713, 1.724, 1.731, 1.737, 1.743], "mean_distance_from_O_to_its_4_nearest_Al_Å": [1.916, 1.892, 1.894, 1.898, 1.903]}, "charge_-3": {"change_in_formation_energy_meV": [1214, 705, 0, -935, -1866], "mean_distance_from_Si_to_its_4_nearest_O_Å": [1.759, 1.771, 1.785, 1.797, 1.809], "mean_distance_from_O_to_its_2_nearest_Al_Å": [1.794, 1.803, 1.831, 1.835, 1.834], "mean_distance_from_O_to_its_1_nearest_Si_Å": [1.738, 1.753, 1.781, 1.791, 1.8]}}, "uniaxial_stress_along_[1 0 0]_unless_another_is_named": {"strain_%": [-1.0, 0.0, 1.0], "stress_GPa": [-4.3, 0.0, 4.23], "volume_change_per_unit_strain": 0.53, "band_gap_eV": [8.242, 8.17, 8.053], "rise_of_the_valence_top_beyond_its_mean_slope_meV": [40, 0, 0], "charge_+1": {"direction": ["[1 1 0]", null, "[0 1 0]"], "change_in_formation_energy_meV": [33, 0, -133], "the_same_at_the_conduction_band_meV": [105, 0, -250], "mean_distance_from_Si_to_its_4_nearest_O_Å": [1.73, 1.731, 1.732], "mean_distance_from_O_to_its_1_nearest_O_Å": [1.379, 1.379, 1.378]}, "charge_-1": {"direction": ["[1 0 0]", null, "[0 1 0]"], "change_in_formation_energy_meV": [53, 0, -146], "mean_distance_from_Si_to_its_4_nearest_O_Å": [1.73, 1.731, 1.734], "mean_distance_from_O_to_its_4_nearest_Al_Å": [1.894, 1.894, 1.896]}, "charge_-3": {"direction": ["[0 1 0]", null, "[1 0 0]"], "change_in_formation_energy_meV": [250, 0, -352], "mean_distance_from_Si_to_its_4_nearest_O_Å": [1.777, 1.785, 1.79], "mean_distance_from_O_to_its_2_nearest_Al_Å": [1.789, 1.831, 1.831], "mean_distance_from_O_to_its_1_nearest_Si_Å": [1.751, 1.781, 1.783]}}}, "run_times": ["HSE06 relaxation and search for lower states of the perfect supercell, in the DFT code (190 atoms): 35 s on one H200.", "HSE06 relaxation and search for lower states, in the DFT code, 3 runs (191 atoms): 25 to 37 s each on one H100.", "HSE06 relaxations and searches for lower states under strain of the perfect supercell, in the DFT code (190 atoms): 43 s on one H100.", "HSE06 relaxations and searches for lower states under strain of the perfect supercell, in the DFT code, 4 runs (190 atoms): 38 to 74 s each on one H200.", "HSE06 relaxations and searches for lower states under strain, in the DFT code, 3 runs (191 atoms): 161 to 185 s each on one H100.", "DD-r²SCAN relaxation and search for lower states of the perfect supercell, in the DFT code (190 atoms): 36 s on one H200.", "DD-r²SCAN relaxation and search for lower states, in the DFT code, 3 runs (191 atoms): 41 to 46 s each on one H100.", "r²SCAN relaxation and search for lower states of the perfect supercell, in the DFT code (190 atoms): 118 s on 8 vCPUs (AMD EPYC).", "r²SCAN relaxation and search for lower states, in the DFT code, 3 runs (191 atoms): 235 to 270 s each on 8 vCPUs (AMD EPYC)."]}